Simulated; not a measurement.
{"material": "P6₂22 TaGe₂(0001) on R-3m KLaS₂(0001)", "family": "metals on semiconductors and insulators", "design": {"substrate": "KLaS2", "film": "TaGe2", "fit": 1}, "method": "One abrupt interface between two stoichiometric slabs in vacuum, at 0 K, with the film strained to the substrate. Indices are on the axes of each space group's standard setting. Each crystal was relaxed beforehand in r²SCAN+rVV10 in VASP. The learned potential PET-MAD ranked its faces and endings, and with D3 chose the arrangement, and but for magnetic metals and some other magnets set the film's thinning and inner displacements and each slab's far face, which DFT holds as they are. r²SCAN+rVV10 in our DFT code (PAW, 480 eV, dipole correction) relaxed up to 6 Å on each side of the interface, and the same atoms of each slab alone, for up to three pairs of endings. The values are those of the pair with the highest work of separation less the cost of its two cuts, which is the potential's less what the bare slabs gain in DFT. Band edges are those of the unstrained bulk crystals in HSE06, plus any spin–orbit shift from r²SCAN in VASP, lined up by the atoms' potentials in each slab's middle, and followed to the interface along any field there.", "check_against_measurements": {"summary": "The barriers were compared with published measurements on 249 pairs, whatever face was measured and with a pair's two barriers related by its measured gap, and were 0.45 eV off for electrons and 0.53 for holes (root mean square), with the largest misses on wide gaps. Their differences between two substrates under one metal beat predicting none, though for electrons only narrowly without the gaps of over 5 eV, but those between two metals on one substrate didn't: they were 0.44 eV off against 0.38, though 70% of those measured at 0.2 eV or more had the right sign. The works were compared with those of 62 pairs, mostly from liquid drops on ceramics or glass and then raised by 28% (the median by which the solid metals' calculated surface energies exceed their liquids' measured surface tensions), and were 0.76 J/m² too high on average, most of all on nitrides, SiC and diamond, and their differences were worse than predicting none (1.04 against 0.54 J/m²). The dipole is unchecked. Where two metals' barriers were calculated to differ by 0.65 eV or more, the measured difference was typically a third of that, so a ranking of metals is the calculation's, and may not hold in real contacts. The 25 electron barriers that were calculated at 0.6 eV or less, with 1.5 eV or more for holes, were 0.5 eV too low on average. About a fifth of the library was added after this comparison: most of its magnets, ordered alloys and semimetals, every crystal of over 24 atoms, and those with Pr, Nd or a noble gas. Eleven electron barriers with those metals, seven of them Cr's, were then 0.77 eV off, or 0.43 without Cr on BN, which was 2.2 eV too low. Three more were stopped unfinished.", "properties": {"electron barrier": {"bar": "missed, with an error in a change of substrate of 0.63 eV, against a bar of 0.40 and 1.31 for predicting no change", "least_change_taken_as_resolved": "0.65 eV"}, "hole barrier": {"bar": "missed, with an error in a change of substrate of 0.80 eV, against a bar of 0.40 and 1.71 for predicting no change", "least_change_taken_as_resolved": "0.8 eV"}}, "failed": {"a barrier's change between two metals on one substrate": "an error of 0.44 eV, against a bar of 0.40 and 0.38 for predicting no change", "work of separation": "an error in a change of 1.04 J/m², against a bar of 0.45 and 0.54 for predicting no change"}}, "known_limit": "Against measurements of liquid metals on crystals with a gap, this method's works of separation did worse than predicting no change. They are those of ideal, clean faces, and can be many times the measured ones, above all on diamond, SiC and nitrides. Our DFT code often warns that a k-mesh, which is shifted off Γ, lacks the crystal's symmetry. For 107 bulk crystals with that warning, the HSE06 gaps were within 0.1 eV of VASP's. Its effect on the slabs is untested.", "warnings": ["Nothing tests how far the two crystals would react in time, or whether this interface could be grown. Other faces, endings or oxygen contents can give very different values."], "caution": "Some of these results are doubtful; see the notes after them.", "substrate": {"formula": "KLaS2", "space_group": "R-3m", "lattice_lengths_A": [4.272, 4.272, 21.785], "face": "(0001)", "cells_in_the_ending": 2, "outer_planes_before_relaxing": "K, S₂ at 2.1 Å", "on_the_relaxed_bare_face": "each element's outermost atom lies at a depth of 0.0 Å for K, 1.7 Å for S and 3.2 Å for La", "hse06_gap_eV": 3.45, "r2scan_rvv10_gap_without_spin_orbit_coupling_eV": 2.95, "spin_orbit_coupling_included": true, "bare_ionisation_energy_eV": 3.09, "bare_electron_affinity_eV": -0.35}, "film": {"formula": "TaGe2", "space_group": "P6_222", "lattice_lengths_A": [4.948, 4.948, 6.731], "face": "(0001)", "cells_in_the_ending": 1, "outer_planes_before_relaxing": "TaGe₂, TaGe₂ at 2.2 Å", "on_the_relaxed_bare_face": "each element's outermost atom lies at a depth of 0.0 Å for Ge and 0.7 Å for Ta", "note": "The lattice lengths are the unstrained crystal's, and the bare levels the strained film's.", "bare_work_function_eV": 4.48}, "fit": "3 cells of TaGe₂(0001) on 4 of KLaS₂(0001), with [01-10] along [1-210], in 63.2 Å² and 102 atoms; the film is strained by −0.3% and −0.3% in the plane and +0.3% along its normal", "values": {"electron_barrier_eV": 3.07, "hole_barrier_eV": 0.37, "work_of_separation_J_per_m2": 0.26, "shortest_distance_across_A": 3.41, "interface_dipole_eV": 1.77}, "standard_errors": {}, "definitions": {"electron_barrier_eV": "The substrate's conduction edge less the Fermi level.", "hole_barrier_eV": "The Fermi level less the substrate's valence edge.", "work_of_separation_J_per_m2": "The energy to part the interface into two relaxed slabs, with the film still strained.", "shortest_distance_across_A": "The shortest distance between an atom of the substrate and one of the film.", "interface_dipole_eV": "How far joining raises the film's levels against the substrate's, from where a common vacuum level puts them."}, "search": ["the learned potential PET-MAD, with D3's dispersion, relaxed 30 placings, and has a work of separation of 0.45 J/m² for this one", "KLaS₂(0001) is made neutral by a partly filled outer plane, and ends, before relaxing and in 2 cells of its face, in K, S₂ at 2.1 Å", "TaGe₂ ends, before relaxing and in one cell of its face, in TaGe₂, TaGe₂ at 2.2 Å", "TaGe₂ is chiral, and the search may have laid it in either hand"], "other_endings": [], "bonding": "shortest distance across 3.41 Å (Ge–K, the film's atom first); contacts within 1.17 times their covalent radii and 0.7 Å of both atoms' shortest: Ge–K 6.3 per nm² at 3.41–3.55 Å", "structure": {"cell_A": [[-8.544, 0.0, 0.0], [4.272, -7.399, 0.0], [0.0, 0.0, 50.4]], "symbols": "K S S La La S S K K S S La La S S K K S S La La S S K K S S La La S S K K S S La La S S K K S S La La S S K Ta Ge Ge Ta Ge Ge Ta Ge Ge Ta Ge Ge Ta Ge Ge Ta Ge Ge Ta Ge Ge Ta Ge Ge Ta Ge Ge Ta Ge Ge Ta Ge Ge Ta Ge Ge Ta Ge Ge Ta Ge Ge Ta Ge Ge Ta Ge Ge Ta Ge Ge Ta Ge Ge", "substrate_atoms": 48, "positions_from_the_learned_potential_A": [[-2.17, -3.72, 7.44], [-4.25, -4.92, 9.25], [-2.17, -1.25, 9.17], [0.02, -2.46, 10.7], [-4.29, -2.48, 10.8], [-2.11, -3.68, 12.29], [-0.03, -0.02, 12.29], [-2.14, -1.23, 14.34], [-4.27, -4.93, 14.34], [-4.27, -2.47, 16.44], [0.0, -2.47, 16.44], [0.0, -0.0, 17.97], [-2.14, -3.7, 17.97], [-2.14, -1.23, 19.51], [-4.27, -4.93, 19.51], [0.0, -2.47, 21.61], [-4.27, -2.47, 21.61], [-2.16, -3.71, 23.61], [-4.25, -7.39, 23.62], [-4.3, -4.95, 25.23], [-2.12, -1.22, 25.15], [-0.02, -2.48, 26.65], [-4.25, -2.45, 26.7], [-2.11, -3.69, 28.48], [-4.31, -0.02, 7.44], [-6.38, -1.22, 9.25], [-0.04, -4.95, 9.17], [2.15, -6.16, 10.7], [-2.16, -6.18, 10.8], [0.03, -7.38, 12.29], [2.11, -3.72, 12.29], [0.0, -4.93, 14.34], [-6.41, -1.23, 14.34], [-2.14, -6.17, 16.44], [2.14, -6.17, 16.44], [2.14, -3.7, 17.97], [-4.27, -0.0, 17.97], [0.0, -4.93, 19.51], [-6.41, -1.23, 19.51], [2.14, -6.17, 21.61], [-2.14, -6.17, 21.61], [-4.29, -0.01, 23.61], [-6.39, -3.69, 23.61], [-6.43, -1.25, 25.24], [0.02, -4.92, 25.14], [2.12, -6.18, 26.65], [-2.11, -6.15, 26.69], [0.02, -7.37, 28.5], [-6.54, -1.26, 42.7], [-3.67, -6.2, 42.96], [-5.14, -3.71, 42.95], [-0.14, -0.03, 40.61], [-1.52, -7.39, 40.61], [1.25, -2.52, 40.62], [-2.27, -6.19, 38.38], [-5.11, -1.23, 38.38], [0.57, -1.28, 38.38], [-6.54, -1.26, 36.14], [-3.69, -6.17, 36.13], [-5.12, -3.74, 36.12], [-0.13, -0.02, 33.9], [-5.79, -0.07, 33.9], [1.25, -2.45, 33.91], [-2.27, -6.19, 31.83], [-5.14, -1.31, 31.51], [0.6, -1.22, 31.55], [-2.27, -3.72, 42.7], [-3.67, -1.27, 42.96], [-0.87, -6.17, 42.95], [-4.41, -2.49, 40.61], [-1.52, -2.46, 40.61], [-3.02, -4.99, 40.62], [-2.27, -1.26, 38.38], [-0.84, -3.7, 38.38], [-3.71, -3.75, 38.38], [-2.27, -3.73, 36.15], [-3.69, -1.24, 36.12], [-0.85, -6.21, 36.12], [-4.4, -2.49, 33.88], [-1.51, -2.53, 33.91], [-3.03, -4.92, 33.9], [-2.29, -1.27, 31.85], [-0.82, -3.68, 31.55], [-3.69, -3.75, 31.54], [2.0, -6.19, 42.7], [0.6, -3.73, 42.96], [-0.87, -1.24, 42.95], [-0.14, -4.96, 40.61], [2.75, -4.93, 40.61], [-3.02, -0.06, 40.62], [2.0, -3.72, 38.38], [3.44, -6.17, 38.38], [0.57, -6.21, 38.38], [2.0, -6.19, 36.14], [0.58, -3.71, 36.13], [-0.85, -1.28, 36.13], [-0.14, -4.95, 33.89], [2.75, -4.99, 33.91], [1.24, -7.37, 33.9], [2.0, -3.72, 31.83], [3.35, -6.22, 31.56], [0.57, -6.13, 31.54]], "relaxed_positions_A": [[-2.17, -3.72, 7.44], [-4.25, -4.92, 9.25], [-2.17, -1.25, 9.17], [0.02, -2.46, 10.7], [-4.29, -2.48, 10.8], [-2.11, -3.68, 12.29], [-0.03, -0.02, 12.29], [-2.14, -1.23, 14.34], [-4.27, -4.93, 14.34], [-4.27, -2.47, 16.44], [0.0, -2.47, 16.44], [0.0, 0.0, 17.97], [-2.14, -3.7, 17.97], [-2.14, -1.23, 19.51], [-4.27, -4.93, 19.51], [0.0, -2.47, 21.61], [-4.27, -2.47, 21.61], [-2.16, -3.71, 23.67], [-4.24, -7.38, 23.69], [-4.29, -4.94, 25.29], [-2.12, -1.22, 25.18], [-0.04, -2.48, 26.71], [-4.23, -2.44, 26.77], [-2.11, -3.66, 28.6], [-4.31, -0.02, 7.44], [-6.38, -1.22, 9.25], [-0.04, -4.95, 9.17], [2.15, -6.16, 10.7], [-2.16, -6.18, 10.8], [0.03, -7.38, 12.29], [2.11, -3.72, 12.29], [0.0, -4.93, 14.34], [-6.41, -1.23, 14.34], [-2.14, -6.17, 16.44], [2.14, -6.17, 16.44], [2.14, -3.7, 17.97], [-4.27, 0.0, 17.97], [0.0, -4.93, 19.51], [-6.41, -1.23, 19.51], [2.14, -6.17, 21.61], [-2.14, -6.17, 21.61], [-4.3, -0.01, 23.68], [-6.38, -3.68, 23.7], [-6.43, -1.24, 25.3], [0.01, -4.92, 25.19], [2.11, -6.18, 26.7], [-2.1, -6.14, 26.8], [0.06, -7.37, 28.56], [-6.54, -1.29, 43.04], [-3.67, -6.24, 43.3], [-5.15, -3.75, 43.29], [-0.14, -0.06, 40.95], [-1.52, -7.43, 40.95], [1.25, -2.56, 40.95], [-2.28, -6.23, 38.72], [-5.11, -1.27, 38.72], [0.56, -1.32, 38.72], [-6.55, -1.29, 36.48], [-3.71, -6.2, 36.46], [-5.11, -3.78, 36.45], [-0.19, -0.06, 34.27], [-5.77, -0.13, 34.13], [1.23, -2.46, 34.19], [-2.23, -6.15, 32.1], [-4.76, -1.88, 31.39], [0.78, -1.11, 31.86], [-2.27, -3.76, 43.04], [-3.67, -1.3, 43.3], [-0.88, -6.21, 43.29], [-4.41, -2.53, 40.95], [-1.52, -2.5, 40.95], [-3.02, -5.03, 40.95], [-2.28, -1.29, 38.72], [-0.84, -3.74, 38.72], [-3.71, -3.78, 38.72], [-2.27, -3.78, 36.47], [-3.71, -1.27, 36.42], [-0.85, -6.27, 36.43], [-4.41, -2.54, 34.16], [-1.51, -2.57, 34.22], [-3.06, -4.98, 34.19], [-2.28, -1.38, 32.12], [-0.75, -3.55, 31.81], [-3.75, -4.07, 31.73], [2.0, -6.23, 43.04], [0.6, -3.77, 43.3], [-0.88, -1.28, 43.29], [-0.14, -5.0, 40.95], [2.75, -4.97, 40.95], [-3.02, -0.09, 40.95], [2.0, -3.76, 38.72], [3.43, -6.2, 38.72], [0.56, -6.25, 38.72], [1.99, -6.24, 36.48], [0.57, -3.73, 36.46], [-0.85, -1.33, 36.47], [-0.15, -4.97, 34.23], [2.75, -5.04, 34.19], [1.19, -7.39, 34.13], [2.0, -3.74, 32.12], [3.01, -6.36, 31.8], [0.31, -5.83, 31.59]], "largest_force_eV_per_A": 0.065}, "notes_on_the_results": {"warnings": ["KLaS₂'s bare levels, and so the dipole, are those of its partly filled plane, and may be far from a real surface's. So may the line-up, where the crystals hardly bond."]}, "run_times": ["structure search with the learned potential PET-MAD and D3 (102 atoms): 87 s on 16 vCPUs (AMD EPYC).", "r²SCAN+rVV10 potentials and edges of a bulk crystal in our DFT code (4 atoms): 7 s on 16 vCPUs (AMD EPYC).", "HSE06 band edges of a bulk crystal in our DFT code (4 atoms): 8 s on 16 vCPUs (AMD EPYC).", "r²SCAN+rVV10 relaxation of a slab in our DFT code, 3 runs (48 to 102 atoms): 39 to 1,106 s each on 16 vCPUs (AMD EPYC, Intel Xeon).", "r²SCAN+rVV10 single point of a slab in our DFT code, 3 runs (48 to 102 atoms): 74 to 281 s each on 16 vCPUs (Intel Xeon)."]}